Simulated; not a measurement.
{"subject": "Segregation of Ru to the Σ5 (210)[001] symmetric tilt boundary of Ir (fcc)", "series": ["Guests at the Σ5 (210)[001] symmetric tilt boundary of Ir (fcc), in which the guest changes", "Ru at the grain boundaries of Ir (fcc), in which the boundary changes", "Ru at the Σ5 (210)[001] symmetric tilt boundary of fcc metals, in which the host changes"], "method": "Plane-wave PAW r²SCAN, at a cutoff of 570 eV, with no spin–orbit coupling, zero-point energy or entropy. The periodic cell has 150 sites and one guest for every 0.83 nm² of the boundary, 8.6 Å from its images. Its size is fixed, and its second boundary, whose atoms are held, is 13.3 Å away. The learned potential PET-MAD proposed forms at the boundary from 24 starts. r²SCAN relaxed 7 of those forms, mostly the likeliest to be lowest. The perfect crystal, in a cell of 108 sites, was searched likewise. The starts had the guest both on sites and in holes, and an atom that it replaces goes to the perfect crystal. The boundary has more symmetry than the whole cell, so some of the forms that were relaxed may be near copies. Only the lowest of any that match is listed. A guest beside a vacancy wasn't tried, and a large one may lie lower there. Relaxations ran to 0.015 eV/Å, looser than the program's default, on 5 k-points with a Gaussian smearing of 0.25 eV. Each energy is a single point on 25 k-points, at a smearing of 0.15 eV, with a search for lower electronic states, extrapolated to no smearing. In those the program solves a few k-points and interpolates to the rest, which isn't its default, and the search's trials take a coarser mesh. The other cells' meshes are about as dense. The other methods are such single points on r²SCAN's lowest structures, scaled to their own volume of Ir: PBEsol (360 eV, lengths × 0.9959) and RPBE (360 eV, lengths × 1.011). Neighbours are an element's atoms up to 1.25 times as far as its nearest. A segregation energy is a form's energy less that of the guest's lowest form in the perfect crystal, so a negative one means that the boundary binds it. Whether the guest would dissolve or precipitate isn't tested.", "known_errors": "In our tests on 14 cases in metals, twice the area moved the lowest segregation energy by 0.04 eV on average (6% of the mean size, and at most 0.20 eV), and the change in the work of separation by 0.05 eV on average (5% of the mean size, and at most 0.39 eV). Harder searches on other potentials found a form over 0.05 eV lower, in the bulk or at the boundary, in none of 40 random cases, and on the faces in 1 of 40.", "lab_check": "This sort missed its lab check, of segregation energies in metals. Differences between guests' enthalpies in one metal were off by 0.43 eV, or 139% of their measured size. The median of three of our higher-energy boundaries stood for a polycrystal. Ours is the lowest site's energy at 0 K, while a measurement is made hot, and averages over many sites.", "clean_boundary": {"method": "r²SCAN", "crystal": "fcc", "sigma": 5, "disorientation_deg": 36.87, "energy_J_m2": 1.634, "excess_volume_A": 0.4, "work_of_separation_J_m2": 5.07, "roomiest_hole_radius_A": 2.25, "roomiest_hole_radius_in_the_bulk_A": 1.92, "repeat_in_coincidence_cells": 1, "found_by": "A search of 5,099 trials on interatomic potentials, ranked by the learned PET-MAD, varied the grains' slide, the boundary's number of atoms and its repeat, at the crystal's composition. r²SCAN relaxed the lowest candidates, and this is the lowest of those that ended soundly, or the simplest that ties with it."}, "in_the_perfect_crystal": [{"form": "in place of Ir", "r²SCAN": {"site_without_the_guest": {"neighbours": "12 Ir at a mean 2.72 Å", "Voronoi_volume_A3": 14.2}, "guest_to_neighbours_A": {"Ir": [2.71, 2.71, 2.71, 2.71, 2.71, 2.71, 2.71, 2.71, 2.71, 2.71, 2.71, 2.71]}, "guest_Voronoi_volume_A3": 14.0, "largest_move_of_the_host_A": 0.01, "guest_Bader_charge_e": 0.38}}], "at_the_boundary": [{"form": "in place of Ir, 2.8 Å from the plane", "r²SCAN": {"site_without_the_guest": {"neighbours": "12 Ir at a mean 2.73 Å", "Voronoi_volume_A3": 14.3}, "guest_to_neighbours_A": {"Ir": [2.6, 2.6, 2.7, 2.71, 2.71, 2.72, 2.72, 2.72, 2.72, 2.73, 2.73, 2.88]}, "guest_Voronoi_volume_A3": 14.1, "largest_move_of_the_host_A": 0.02, "guest_Bader_charge_e": 0.39, "segregation_energy_eV": -0.01}}, {"form": "in place of Ir, 3.6 Å from the plane (the tightest site)", "r²SCAN": {"site_without_the_guest": {"neighbours": "12 Ir at a mean 2.72 Å", "Voronoi_volume_A3": 14.2}, "guest_to_neighbours_A": {"Ir": [2.63, 2.68, 2.68, 2.69, 2.69, 2.7, 2.71, 2.71, 2.73, 2.73, 2.76, 2.76]}, "guest_Voronoi_volume_A3": 14.0, "largest_move_of_the_host_A": 0.02, "guest_Bader_charge_e": 0.37, "segregation_energy_eV": 0.01}}, {"form": "in place of Ir, 1.2 Å from the plane", "r²SCAN": {"site_without_the_guest": {"neighbours": "10 Ir at a mean 2.68 Å", "Voronoi_volume_A3": 14.9}, "guest_to_neighbours_A": {"Ir": [2.38, 2.59, 2.59, 2.6, 2.62, 2.69, 2.69, 2.85, 2.85, 2.85]}, "guest_Voronoi_volume_A3": 14.7, "largest_move_of_the_host_A": 0.03, "guest_Bader_charge_e": 0.37, "segregation_energy_eV": 0.09}}, {"form": "in place of Ir, on the plane (the roomiest site)", "r²SCAN": {"site_without_the_guest": {"neighbours": "12 Ir at a mean 2.85 Å", "Voronoi_volume_A3": 16.9}, "guest_to_neighbours_A": {"Ir": [2.79, 2.79, 2.79, 2.79, 2.81, 2.82, 2.85, 2.85, 2.87, 2.87, 2.89, 2.91]}, "guest_Voronoi_volume_A3": 16.7, "largest_move_of_the_host_A": 0.02, "guest_Bader_charge_e": 0.35, "segregation_energy_eV": 0.21}}], "lowest_form": {"segregation_energy_eV": {"r²SCAN": -0.01, "PBEsol": -0.01, "RPBE": -0.01}, "agreement": "In r²SCAN, PBEsol and RPBE the value is within 0.05 eV of zero."}, "cohesion": {"method": "The cell is parted at the weakest cut that was found for the clean boundary (others may be as weak) by 13 Å of vacuum, with a dipole correction, and relaxed. The change in the work of separation is the guest's energy on the faces less that in its lowest form at the boundary (Rice and Wang's measure), so a positive one strengthens it and a negative one embrittles it. This is ideal brittle parting, with no plasticity, and it matters only as far as the guest gathers there. r²SCAN relaxed 3 of the potential's forms on the faces. Some places that would also draw an added Ir atom out of the perfect crystal aren't counted for an added guest.", "lab_check": "This sort passed its lab check, of the sign of a guest's effect on cohesion in metals. Most of those measurements are loose, and the size of the change is unchecked.", "doubts": ["Some of these results are doubtful; see the notes after them."], "with_the_guest_in_its_lowest_form_on_or_just_under_either_face": {"form": "in place of Ir, 2.4 Å beneath the outermost plane of a face", "r²SCAN": {"site_without_the_guest": {"neighbours": "12 Ir at a mean 2.71 Å", "Voronoi_volume_A3": 14.0}, "guest_to_neighbours_A": {"Ir": [2.56, 2.67, 2.67, 2.67, 2.7, 2.7, 2.7, 2.71, 2.71, 2.72, 2.77, 2.77]}, "guest_Voronoi_volume_A3": 13.8, "largest_move_of_the_host_A": 0.02, "guest_Bader_charge_e": 0.43, "change_in_work_function_eV": 0.0, "segregation_energy_eV": -0.04}, "change_in_work_of_separation_eV_per_guest": {"r²SCAN": -0.03, "PBEsol": -0.02, "RPBE": -0.03}, "at_this_coverage": {"r²SCAN": {"J_m2": -0.01, "percent_of_the_clean_work": -0.1}}, "agreement": "In r²SCAN, PBEsol and RPBE the value is within 0.05 eV of zero."}, "with_the_guest_left_where_that_cut_finds_it": "the same form", "notes_on_the_results": {"doubts": ["So its faces are metastable, and the value of a guest that disturbs them is unsure by up to about 0.5 eV."]}}, "structure": {"about": "The lowest form at the boundary, relaxed in r²SCAN, in Å, from the guest outwards. The boundary is normal to z.", "cell": [[9.612, 4.299, 0.0], [0.0, 8.598, 0.0], [0.0, 0.0, 26.601]], "atoms": "Ru 0.00 0.00 0.00; Ir -1.91 0.81 -1.56; Ir 1.91 0.81 -1.56; Ir 0.00 -2.55 0.90; Ir 1.92 -0.86 1.71; Ir -1.92 -0.86 1.71; Ir 0.00 0.86 2.58; Ir 1.92 -1.71 -0.89; Ir -1.92 -1.71 -0.89; Ir 0.00 2.57 -0.90; Ir -1.91 1.73 0.90; Ir 1.91 1.73 0.90; Ir 0.00 -0.90 -2.74; Ir 0.00 -3.47 -1.56; Ir 0.00 3.43 1.72; Ir -3.84 0.00 0.01; Ir 3.84 0.00 0.01; Ir 0.00 -1.72 3.49; Ir 1.92 0.85 -3.97; Ir -1.92 0.85 -3.97; Ir -1.92 -0.01 4.27; Ir 1.92 -0.01 4.27; Ir 1.92 4.30 0.01; Ir 3.84 -2.56 0.91; Ir -3.84 -2.56 0.91; Ir -1.92 -3.43 2.59; Ir 1.92 -3.43 2.59; Ir -1.92 -4.30 0.01; Ir -3.84 0.86 2.59; Ir -3.84 2.58 -0.89; Ir 3.84 0.86 2.59; Ir 3.84 2.58 -0.89; Ir 1.92 2.58 3.49; Ir -1.92 2.58 3.49; Ir 1.92 3.39 -2.76; Ir -1.92 3.39 -2.76; Ir 3.84 -0.91 -2.76; Ir -3.84 -0.91 -2.76; Ir 0.00 -3.45 -3.97; Ir 1.92 -1.69 -4.63; Ir -1.92 -1.69 -4.63; Ir 0.00 2.61 -4.63; Ir -3.85 -3.48 -1.56; Ir 3.85 3.44 1.72; Ir 0.00 1.71 5.18; Ir 3.85 -1.72 3.50; Ir -3.85 -1.72 3.50; Ir 0.00 0.03 -5.54; Ir 0.00 4.29 4.27; Ir 1.92 -2.59 5.18; Ir -1.92 -2.59 5.18; Ir 0.00 -0.87 6.05; Ir -3.84 -3.44 -3.97; Ir 3.84 2.61 -4.63; Ir 3.85 5.11 -1.56; Ir -3.85 -5.16 1.72; Ir 3.84 1.70 5.18; Ir -3.85 1.70 5.18; Ir 3.84 0.03 -5.54; Ir -3.85 0.03 -5.54; Ir 0.00 -2.53 -6.44; Ir 1.92 1.77 -6.44; Ir -1.92 1.77 -6.44; Ir 3.85 4.29 4.27; Ir 1.92 0.83 6.86; Ir -1.92 0.83 6.86; Ir -3.84 -4.31 4.27; Ir 1.92 3.43 6.05; Ir -1.92 3.43 6.05; Ir 3.84 -0.87 6.05; Ir -3.84 -0.87 6.05; Ir -1.92 -4.27 -5.54; Ir 1.92 4.33 -5.54; Ir 1.92 -0.83 -7.25; Ir -1.92 -0.83 -7.25; Ir 3.84 5.15 -3.97; Ir 0.00 -3.47 6.86; Ir 3.84 -2.53 -6.44; Ir -3.85 -2.53 -6.44; Ir 0.00 3.47 -7.25; Ir 0.00 0.89 -8.12; Ir 0.00 2.57 7.75; Ir 1.92 -1.73 7.75; Ir -1.92 -1.73 7.75; Ir -3.85 -5.99 -4.63; Ir -3.85 -3.47 6.86; Ir 0.00 0.00 8.67; Ir 3.84 3.47 -7.25; Ir 1.92 -3.40 -8.12; Ir -1.92 -3.40 -8.12; Ir 3.84 0.89 -8.12; Ir -3.85 0.89 -8.12; Ir 3.84 2.57 7.75; Ir -3.84 2.57 7.75; Ir 0.00 -1.69 -9.03; Ir 3.84 5.13 6.86; Ir 3.84 0.00 8.67; Ir -3.85 0.00 8.67; Ir 1.92 2.61 -9.03; Ir -1.92 2.61 -9.03; Ir -3.85 -5.13 -7.25; Ir 0.00 -2.55 9.33; Ir 1.92 1.75 9.33; Ir -1.92 1.75 9.33; Ir 1.92 4.29 8.67; Ir -1.92 -4.30 8.67; Ir 3.84 -1.69 -9.03; Ir -3.85 -1.69 -9.03; Ir 1.92 0.02 -9.80; Ir -1.92 0.02 -9.80; Ir 3.84 -2.55 9.33; Ir -3.85 -2.55 9.33; Ir 0.00 -4.28 -9.80; Ir 1.92 -0.79 10.54; Ir -1.92 -0.79 10.54; Ir 0.00 1.73 -10.71; Ir 0.00 3.51 10.54; Ir 1.92 -2.57 -10.71; Ir -1.92 -2.57 -10.71; Ir -3.85 -4.28 -9.80; Ir 3.84 4.32 -9.80; Ir 3.84 1.73 -10.71; Ir -3.85 1.73 -10.71; Ir 0.00 -0.84 -11.58; Ir 3.84 3.51 10.54; Ir 0.00 -2.52 11.74; Ir 1.92 1.78 11.74; Ir -1.92 1.78 11.74; Ir 3.84 -0.84 -11.58; Ir -3.85 -0.84 -11.58; Ir 1.92 3.46 -11.58; Ir -3.85 -5.09 10.54; Ir 0.00 0.02 12.40; Ir 1.92 0.86 -12.39; Ir -1.92 0.86 -12.39; Ir 3.84 -2.52 11.74; Ir -3.85 -2.52 11.74; Ir -1.92 -5.14 -11.58; Ir 0.00 -3.44 -12.39; Ir 3.84 0.02 12.40; Ir -3.85 0.02 12.40; Ir -1.92 -4.28 12.40; Ir 1.92 4.32 12.40; Ir -3.85 -3.44 -12.39; Ir 1.92 -1.70 -13.29; Ir -1.92 -1.70 -13.29; Ir 0.00 2.60 -13.29; Ir 3.84 5.16 -12.39; Ir 3.84 2.60 -13.29; Ir -3.85 -6.00 -13.29"}, "run_times": ["relaxations with the learned potential PET-MAD, which propose the guest's sites, 3 runs (108 to 150 atoms): 188 to 231 s each on 16 vCPUs (AMD EPYC).", "r²SCAN relaxation, 4 runs (108 to 109 atoms): 135 to 591 s each on 8 vCPUs (AMD EPYC).", "r²SCAN single point, with a search for lower electronic states, in the DFT code, 2 runs (108 to 150 atoms): 302 to 1,207 s each on 16 vCPUs (AMD EPYC).", "r²SCAN single point, with a search for lower electronic states, in the DFT code, 8 runs (108 to 150 atoms): 52 to 118 s each on one H200.", "PBEsol stresses of the perfect crystal, for its lattice, in the DFT code (1 atoms): 5 s on 16 vCPUs (AMD EPYC).", "PBEsol single point, with a search for lower electronic states, in the DFT code, 2 runs (108 atoms): 196 to 259 s each on 8 vCPUs (AMD EPYC).", "RPBE stresses of the perfect crystal, for its lattice, in the DFT code (1 atoms): 5 s on 16 vCPUs (AMD EPYC).", "RPBE single point, with a search for lower electronic states, in the DFT code, 2 runs (108 atoms): 175 to 401 s each on 8 vCPUs (AMD EPYC).", "r²SCAN relaxation, 9 runs (150 atoms): 18 to 38 s each on one H200.", "r²SCAN relaxation, 2 runs (150 atoms): 19 s each on one H100.", "r²SCAN relaxation, 3 runs (150 atoms): 393 to 619 s each on 16 vCPUs (AMD EPYC, Intel Xeon).", "r²SCAN single point, with a search for lower electronic states, in the DFT code, 2 runs (150 atoms): 73 to 130 s each on one H100.", "PBEsol single point, with a search for lower electronic states, in the DFT code, 2 runs (150 atoms): 27 to 34 s each on one H100.", "PBEsol single point, with a search for lower electronic states, in the DFT code, 2 runs (150 atoms): 28 to 36 s each on one H200.", "RPBE single point, with a search for lower electronic states, in the DFT code, 3 runs (150 atoms): 26 to 87 s each on one H200.", "RPBE single point, with a search for lower electronic states, in the DFT code (150 atoms): 29 s on one H100."]}